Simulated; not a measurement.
{"series": "Clusters of 4 atoms on bare β-Mo₂N(001)", "what_changes": "the metal", "about": "These values are gathered from the members' own records, and the series may have further members that aren't given here. A pair of members is compared in the methods that have both. The methods disagree on it if two put it in opposite orders, each by more than any stated margin, and it's otherwise too close to tell if one is within that margin. Signs are counted likewise. A percentage is null where the mean size is within the margin. Agreement between methods doesn't show that they're right.", "quantities": [{"quantity": "binding per atom, against lone adatoms, in eV", "methods_and_checks": ["Slab DFT in our DFT code, on the lowest flat and heaped clusters that a search with learned potentials and DFT found. Each semilocal method relaxed those, and any hybrid's or VASP's values are single points. A positive binding is a gain. One that breaks or much stretches a bond of the slab counts as reacted, and is used only where no other was found, or where most clusters react. A cluster is heaped if an atom sits on top of others, or stands over 1.2 Å above one and clearly further from the slab, so an upright one counts. Any other is called flat, and can be tilted, puckered or even three-dimensional. Either may be a saddle. This method missed our own marks against measurements. In r²SCAN+rVV10, dimers' binding on metals had a median error of 47% (0.09 eV; always guessing the measured median gives 34%), too strong in 6 of 14, with the right sign in 10 of 11 changes over 0.1 eV. Lone atoms' binding, nearly all on metals, had a median error of 26% (0.53 eV; always guessing the measured median gives 15%), too strong in 21 of 26, with the right sign in 48 of 62 changes over 0.1 eV. Whether the flat cluster of six is the lower gave the observed wetting in 50 of 59 pairs, and wrongly said 'wets' in 9 and 'does not wet' in 0, while guessing that metals alone are wetted gets 50. No nitride, silica or passivated face was among these. The search can miss a form's lowest cluster, and the slab, its mesh or a sheet's cell can be too small. A search of twice the effort from another seed, on 25 random pairs whose surface mostly stays intact, ended over 0.1 eV lower for 8 of 129 structures and as much higher for 1 (by at most 1.2 eV, or 11% of that one's binding against free atoms). It found 6 forms that the first hadn't, and missed 3. With a denser mesh (and a metal one layer thicker) or a wider sheet, the binding per atom of 12 clusters of four against free atoms moved by at most 0.09 eV (2%). Heaped less flat moved by at most 0.11 eV (10% of its mean size), but for one case whose new search missed the lowest heap, by 2.0 eV."], "members": [{"member": "Ag", "note": "Its own record lists doubts.", "PBEsol": 0.04, "r²SCAN+rVV10": 0.11}, {"member": "Al", "note": "Its own record lists doubts.", "PBEsol": 0.17, "r²SCAN+rVV10": 0.22, "RPBE": 0.21}, {"member": "Au", "note": "Its own record lists doubts.", "PBEsol": -0.1, "r²SCAN+rVV10": -0.06, "RPBE": -0.15}, {"member": "Bi", "note": "Its own record lists doubts.", "PBEsol": -0.4, "r²SCAN+rVV10": -0.44}, {"member": "Co", "note": "A reacted structure lies 0.3 eV lower in PBEsol. Its own record lists doubts.", "PBEsol": 0.25, "r²SCAN+rVV10": 0.29, "RPBE": 0.29}, {"member": "Cu", "note": "Its own record lists doubts.", "PBEsol": 0.05, "r²SCAN+rVV10": 0.12, "RPBE": 0.07}, {"member": "In", "note": "Its own record lists doubts.", "PBEsol": 0.09, "r²SCAN+rVV10": 0.14, "RPBE": 0.12}, {"member": "Ir", "note": "A reacted structure lies 1.5 eV lower in PBEsol. Its own record lists doubts.", "PBEsol": 0.15, "r²SCAN+rVV10": 0.13, "RPBE": -0.07}, {"member": "Mg", "note": "Its own record lists doubts.", "PBEsol": 0.3, "r²SCAN+rVV10": 0.39, "RPBE": 0.35}, {"member": "Mn", "note": "Its own record lists doubts.", "PBEsol": 0.37, "r²SCAN+rVV10": 0.42, "RPBE": 0.32}, {"member": "Mo", "note": "Its own record lists doubts.", "PBEsol": 0.83, "r²SCAN+rVV10": 0.91, "RPBE": 0.94}, {"member": "Nb", "note": "Its own record lists doubts.", "PBEsol": 0.71, "r²SCAN+rVV10": 0.83, "RPBE": 0.84}, {"member": "Ni", "note": "Its own record lists doubts.", "PBEsol": 0.13, "r²SCAN+rVV10": 0.2, "RPBE": 0.14}, {"member": "Pd", "note": "Its own record lists doubts.", "PBEsol": -0.06, "r²SCAN+rVV10": -0.03, "RPBE": -0.13}, {"member": "Pt", "note": "Its own record lists doubts.", "PBEsol": -0.14}, {"member": "Re", "note": "A reacted structure lies 1.8 eV lower in PBEsol. Its own record lists doubts.", "PBEsol": 0.88, "r²SCAN+rVV10": 0.9, "RPBE": 0.9}, {"member": "Rh", "note": "Its own record lists doubts.", "PBEsol": 0.05, "r²SCAN+rVV10": 0.03, "RPBE": -0.09}, {"member": "Ru", "note": "A reacted structure lies 1.1 eV lower in PBEsol. Its own record lists doubts.", "PBEsol": 0.34, "r²SCAN+rVV10": 0.29, "RPBE": 0.19}, {"member": "Sb", "note": "Its own record lists doubts.", "PBEsol": -0.53}, {"member": "Sn", "note": "Its own record lists doubts.", "PBEsol": -0.13, "r²SCAN+rVV10": -0.14, "RPBE": -0.08}, {"member": "Ta", "note": "A reacted structure lies 0.9 eV lower in PBEsol. Its own record lists doubts.", "PBEsol": 0.69, "r²SCAN+rVV10": 0.83, "RPBE": 0.8}, {"member": "Ti", "note": "A reacted structure lies 0.6 eV lower in PBEsol. In r²SCAN+rVV10 and RPBE its lone adatom is another, from a wider search. Its own record lists doubts.", "PBEsol": 0.56, "r²SCAN+rVV10": 0.56, "RPBE": 0.61}, {"member": "W", "note": "A reacted structure lies 0.6 eV lower in PBEsol. Its own record lists doubts.", "PBEsol": 0.85, "r²SCAN+rVV10": 0.96, "RPBE": 0.97}, {"member": "Zn", "note": "Its own record lists doubts.", "PBEsol": 0.06, "r²SCAN+rVV10": 0.11, "RPBE": 0.09}], "agreement": {"margin": 0.04, "r²SCAN+rVV10 against PBEsol": {"on_each_member's_sign": {"agree": 19, "disagree": 0, "too_close_to_tell": 3}, "on_each_pair's_order": {"agree": 203, "disagree": 0, "too_close_to_tell": 28}, "mean_difference": 0.0427, "mean_absolute_difference_as_percent_of_the_mean_size": 16.9, "mean_absolute_difference_in_changes_between_members_as_percent_of_their_mean_size": 14.6}, "RPBE against PBEsol": {"on_each_member's_sign": {"agree": 18, "disagree": 2}, "on_each_pair's_order": {"agree": 160, "disagree": 5, "too_close_to_tell": 25}, "mean_difference": 0.0065, "mean_absolute_difference_as_percent_of_the_mean_size": 22.0, "mean_absolute_difference_in_changes_between_members_as_percent_of_their_mean_size": 27.3}}}, {"quantity": "energy per atom over the bulk metal, in eV", "methods_and_checks": ["Slab DFT in our DFT code, on the lowest flat and heaped clusters that a search with learned potentials and DFT found. Each semilocal method relaxed those, and any hybrid's or VASP's values are single points. A positive binding is a gain. One that breaks or much stretches a bond of the slab counts as reacted, and is used only where no other was found, or where most clusters react. A cluster is heaped if an atom sits on top of others, or stands over 1.2 Å above one and clearly further from the slab, so an upright one counts. Any other is called flat, and can be tilted, puckered or even three-dimensional. Either may be a saddle. This method missed our own marks against measurements. In r²SCAN+rVV10, dimers' binding on metals had a median error of 47% (0.09 eV; always guessing the measured median gives 34%), too strong in 6 of 14, with the right sign in 10 of 11 changes over 0.1 eV. Lone atoms' binding, nearly all on metals, had a median error of 26% (0.53 eV; always guessing the measured median gives 15%), too strong in 21 of 26, with the right sign in 48 of 62 changes over 0.1 eV. Whether the flat cluster of six is the lower gave the observed wetting in 50 of 59 pairs, and wrongly said 'wets' in 9 and 'does not wet' in 0, while guessing that metals alone are wetted gets 50. No nitride, silica or passivated face was among these. The search can miss a form's lowest cluster, and the slab, its mesh or a sheet's cell can be too small. A search of twice the effort from another seed, on 25 random pairs whose surface mostly stays intact, ended over 0.1 eV lower for 8 of 129 structures and as much higher for 1 (by at most 1.2 eV, or 11% of that one's binding against free atoms). It found 6 forms that the first hadn't, and missed 3. With a denser mesh (and a metal one layer thicker) or a wider sheet, the binding per atom of 12 clusters of four against free atoms moved by at most 0.09 eV (2%). Heaped less flat moved by at most 0.11 eV (10% of its mean size), but for one case whose new search missed the lowest heap, by 2.0 eV."], "members": [{"member": "Ag", "note": "Its own record lists doubts.", "PBEsol": 0.15, "r²SCAN+rVV10": 0.24}, {"member": "Al", "note": "Its own record lists doubts.", "PBEsol": -0.52, "r²SCAN+rVV10": -0.55, "RPBE": -0.27}, {"member": "Au", "note": "Its own record lists doubts.", "PBEsol": -0.14, "r²SCAN+rVV10": -0.1, "RPBE": -0.3}, {"member": "Co", "note": "A reacted structure lies 0.3 eV lower in PBEsol. Its own record lists doubts.", "PBEsol": 0.85, "r²SCAN+rVV10": 0.84, "RPBE": 0.87}, {"member": "Cu", "note": "Its own record lists doubts.", "PBEsol": 0.4, "r²SCAN+rVV10": 0.48, "RPBE": 0.34}, {"member": "Ir", "note": "A reacted structure lies 1.5 eV lower in PBEsol. Its own record lists doubts.", "PBEsol": 1.02, "r²SCAN+rVV10": 1.04, "RPBE": 0.93}, {"member": "Mg", "note": "Its own record lists doubts.", "PBEsol": -0.43, "r²SCAN+rVV10": -0.43, "RPBE": -0.17}, {"member": "Mo", "note": "Its own record lists doubts.", "PBEsol": 1.42, "r²SCAN+rVV10": 1.47, "RPBE": 1.43}, {"member": "Nb", "note": "Its own record lists doubts.", "PBEsol": 0.9, "r²SCAN+rVV10": 0.84, "RPBE": 0.95}, {"member": "Ni", "note": "Its own record lists doubts.", "PBEsol": 0.46, "r²SCAN+rVV10": 0.59, "RPBE": 0.47}, {"member": "Pd", "note": "Its own record lists doubts.", "PBEsol": 0.04, "r²SCAN+rVV10": 0.08, "RPBE": -0.11}, {"member": "Pt", "note": "Its own record lists doubts.", "PBEsol": 0.13}, {"member": "Re", "note": "A reacted structure lies 1.8 eV lower in PBEsol. Its own record lists doubts.", "PBEsol": 1.87, "r²SCAN+rVV10": 1.94, "RPBE": 1.86}, {"member": "Rh", "note": "Its own record lists doubts.", "PBEsol": 0.62, "r²SCAN+rVV10": 0.61, "RPBE": 0.48}, {"member": "Ru", "note": "A reacted structure lies 1.1 eV lower in PBEsol. Its own record lists doubts.", "PBEsol": 1.36, "r²SCAN+rVV10": 1.33, "RPBE": 1.28}, {"member": "Ta", "note": "A reacted structure lies 0.9 eV lower in PBEsol. Its own record lists doubts.", "PBEsol": 1.18, "r²SCAN+rVV10": 1.19, "RPBE": 1.28}, {"member": "Ti", "note": "A reacted structure lies 0.6 eV lower in PBEsol. In r²SCAN+rVV10 and RPBE its lone adatom is another, from a wider search. Its own record lists doubts.", "PBEsol": 0.12, "r²SCAN+rVV10": 0.09, "RPBE": 0.32}, {"member": "W", "note": "A reacted structure lies 0.6 eV lower in PBEsol. Its own record lists doubts.", "PBEsol": 1.93, "r²SCAN+rVV10": 2.07, "RPBE": 1.98}, {"member": "Zn", "note": "Its own record lists doubts.", "PBEsol": -0.26, "r²SCAN+rVV10": -0.22, "RPBE": -0.17}], "agreement": {"margin": 0.04, "r²SCAN+rVV10 against PBEsol": {"on_each_member's_sign": {"agree": 17, "disagree": 0, "too_close_to_tell": 1}, "on_each_pair's_order": {"agree": 149, "disagree": 0, "too_close_to_tell": 4}, "mean_difference": 0.03, "mean_absolute_difference_as_percent_of_the_mean_size": 6.4, "mean_absolute_difference_in_changes_between_members_as_percent_of_their_mean_size": 7.4}, "RPBE against PBEsol": {"on_each_member's_sign": {"agree": 16, "disagree": 0, "too_close_to_tell": 1}, "on_each_pair's_order": {"agree": 128, "disagree": 2, "too_close_to_tell": 6}, "mean_difference": 0.0206, "mean_absolute_difference_as_percent_of_the_mean_size": 12.8, "mean_absolute_difference_in_changes_between_members_as_percent_of_their_mean_size": 16.6}}}, {"quantity": "heaped less flat, for the whole cluster (positive if flat is lower), in eV", "methods_and_checks": ["Slab DFT in our DFT code, on the lowest flat and heaped clusters that a search with learned potentials and DFT found. Each semilocal method relaxed those, and any hybrid's or VASP's values are single points. A positive binding is a gain. One that breaks or much stretches a bond of the slab counts as reacted, and is used only where no other was found, or where most clusters react. A cluster is heaped if an atom sits on top of others, or stands over 1.2 Å above one and clearly further from the slab, so an upright one counts. Any other is called flat, and can be tilted, puckered or even three-dimensional. Either may be a saddle. This method missed our own marks against measurements. In r²SCAN+rVV10, dimers' binding on metals had a median error of 47% (0.09 eV; always guessing the measured median gives 34%), too strong in 6 of 14, with the right sign in 10 of 11 changes over 0.1 eV. Lone atoms' binding, nearly all on metals, had a median error of 26% (0.53 eV; always guessing the measured median gives 15%), too strong in 21 of 26, with the right sign in 48 of 62 changes over 0.1 eV. Whether the flat cluster of six is the lower gave the observed wetting in 50 of 59 pairs, and wrongly said 'wets' in 9 and 'does not wet' in 0, while guessing that metals alone are wetted gets 50. No nitride, silica or passivated face was among these. The search can miss a form's lowest cluster, and the slab, its mesh or a sheet's cell can be too small. A search of twice the effort from another seed, on 25 random pairs whose surface mostly stays intact, ended over 0.1 eV lower for 8 of 129 structures and as much higher for 1 (by at most 1.2 eV, or 11% of that one's binding against free atoms). It found 6 forms that the first hadn't, and missed 3. With a denser mesh (and a metal one layer thicker) or a wider sheet, the binding per atom of 12 clusters of four against free atoms moved by at most 0.09 eV (2%). Heaped less flat moved by at most 0.11 eV (10% of its mean size), but for one case whose new search missed the lowest heap, by 2.0 eV."], "members": [{"member": "Al", "note": "Its own record lists doubts.", "PBEsol": 1.37, "r²SCAN+rVV10": 1.36, "RPBE": 0.84}, {"member": "Au", "note": "Its own record lists doubts.", "PBEsol": 1.59, "r²SCAN+rVV10": 1.7, "RPBE": 1.03}, {"member": "Bi", "note": "Its own record lists doubts.", "PBEsol": 3.23, "r²SCAN+rVV10": 3.29}, {"member": "Co", "note": "A reacted structure lies 0.3 eV lower in PBEsol. Its own record lists doubts.", "PBEsol": 1.27, "r²SCAN+rVV10": 1.23, "RPBE": 0.83}, {"member": "Cu", "note": "Its own record lists doubts.", "PBEsol": 1.65, "r²SCAN+rVV10": 1.59, "RPBE": 1.36}, {"member": "In", "note": "Its own record lists doubts.", "PBEsol": 0.71, "r²SCAN+rVV10": 0.72, "RPBE": 0.36}, {"member": "Ir", "note": "A reacted structure lies 1.5 eV lower in PBEsol. Its own record lists doubts.", "PBEsol": 0.65, "r²SCAN+rVV10": 0.53, "RPBE": 0.19}, {"member": "Mg", "note": "Its own record lists doubts.", "PBEsol": 1.99, "r²SCAN+rVV10": 2.08, "RPBE": 1.53}, {"member": "Mn", "note": "Its own record lists doubts.", "PBEsol": 1.35, "RPBE": 0.93}, {"member": "Mo", "note": "Its own record lists doubts.", "PBEsol": 1.9, "r²SCAN+rVV10": 1.8, "RPBE": 1.44}, {"member": "Nb", "note": "Its own record lists doubts.", "PBEsol": 2.36, "r²SCAN+rVV10": 2.43, "RPBE": 1.99}, {"member": "Ni", "note": "Its own record lists doubts.", "PBEsol": 1.59, "r²SCAN+rVV10": 1.4, "RPBE": 1.15}, {"member": "Pd", "note": "Its own record lists doubts.", "PBEsol": 2.1, "r²SCAN+rVV10": 2.12, "RPBE": 1.91}, {"member": "Re", "note": "A reacted structure lies 1.8 eV lower in PBEsol. Its own record lists doubts.", "PBEsol": 0.83, "RPBE": 0.47}, {"member": "Rh", "note": "Its own record lists doubts.", "PBEsol": 1.08, "r²SCAN+rVV10": 0.98, "RPBE": 0.84}, {"member": "Ru", "note": "A reacted structure lies 1.1 eV lower in PBEsol. Its own record lists doubts.", "PBEsol": 0.73, "r²SCAN+rVV10": 0.65, "RPBE": 0.38}, {"member": "Sb", "note": "Its own record lists doubts.", "PBEsol": 2.87}, {"member": "Sn", "note": "Its own record lists doubts.", "PBEsol": 0.82, "r²SCAN+rVV10": 0.87, "RPBE": 0.68}, {"member": "Ta", "note": "A reacted structure lies 0.9 eV lower in PBEsol. Its own record lists doubts.", "PBEsol": 2.45, "r²SCAN+rVV10": 2.29, "RPBE": 1.81}, {"member": "Ti", "note": "A reacted structure lies 0.6 eV lower in PBEsol. In r²SCAN+rVV10 and RPBE its lone adatom is another, from a wider search. Its own record lists doubts.", "PBEsol": 2.87, "r²SCAN+rVV10": 2.52, "RPBE": 2.13}, {"member": "W", "note": "A reacted structure lies 0.6 eV lower in PBEsol. Its own record lists doubts.", "PBEsol": 1.72, "r²SCAN+rVV10": 1.59, "RPBE": 1.21}], "agreement": {"margin": 0.05, "RPBE against PBEsol": {"on_each_member's_sign": {"agree": 19, "disagree": 0}, "on_each_pair's_order": {"agree": 161, "disagree": 3, "too_close_to_tell": 7}, "mean_difference": -0.418, "mean_absolute_difference_as_percent_of_the_mean_size": 27.4, "mean_absolute_difference_in_changes_between_members_as_percent_of_their_mean_size": 22.4}, "r²SCAN+rVV10 against PBEsol": {"on_each_member's_sign": {"agree": 18, "disagree": 0}, "on_each_pair's_order": {"agree": 145, "disagree": 3, "too_close_to_tell": 5}, "mean_difference": -0.0517, "mean_absolute_difference_as_percent_of_the_mean_size": 5.8, "mean_absolute_difference_in_changes_between_members_as_percent_of_their_mean_size": 15.2}}}]}